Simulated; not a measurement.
{"formula": "LaAu6Al4", "space_group": "P-6m2", "property": "Bader charges", "method": {"name": "r²SCAN, with Bader's analysis of the density", "program": "our DFT code", "known_error": "In our tests on over 100 crystals, our DFT code's and VASP's mean charges of an element differed by 0.01 e in the median, and by about 0.3 e at most, in perchlorates, where our DFT code's match a calculation with all the electrons."}, "notes": ["Sites are numbered by element in the order of the structure's list, and are given only where an element's atoms differ by 0.05 e or more.", "A Bader charge is not an oxidation state: in a salt it's usually smaller, and in an alloy it also counts how the atoms share the space.", "Our own script averages the atoms' charges, and gives any maximum of the density on a bond between two like atoms of a non-metal or metalloid to those atoms.", "Electrons between the atoms, as in an electride, count as an atom's unless the density has a maximum there.", "The values leave out spin–orbit coupling."], "values": {"mean_charges_e": {"La": 1.63, "Au": -1.4, "Al": 1.7}, "charges_of_unlike_sites_e": {"Au1": -1.37, "Au2": -1.44, "Al1": 1.89, "Al2": 1.63}, "mean_basin_volumes_Å3": {"La": 21.8, "Au": 24.9, "Al": 7.9}}, "structure": {"cell": {"a": 7.391, "c": 4.279}, "sites": [["La", "1a", 0, 0, 0], ["Au", "3j", 0.5339, 0.4661, 0], ["Au", "3k", 0.1966, 0.8034, 0.5], ["Al", "1c", "1/3", "2/3", 0], ["Al", "3k", 0.7978, 0.2022, 0.5]], "relaxed_in": "r²SCAN", "starting_structure": "a guess, made by putting other elements into another crystal's structure, and relaxing or resizing it with learned potentials"}, "ground_state": {"method": "r²SCAN", "program": "our DFT code", "energy_above_hull_meV_per_atom": 11, "magnetic_order": "none"}, "run_times": {"this_property": ["Our DFT code, r²SCAN single point with Bader charges (11 atoms, 588 k-points): 48 s on 4 vCPUs (AMD EPYC)."]}}